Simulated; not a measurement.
{"series": "Adsorption of the compounds MCl4 on fluorinated bixbyite Y₂O₃(111), with 3.1 bridging F per nm², beyond DFT", "what_changes": "the central atom M", "about": "These values are gathered from the members' own records, and the series may have further members that aren't given here. A pair of members is compared in the methods that have both. The methods disagree on it if two put it in opposite orders, each by more than any stated margin, and it's otherwise too close to tell if one is within that margin. Signs are counted likewise. A percentage is null where the mean size is within the margin. Agreement between methods doesn't show that they're right.", "quantities": [{"quantity": "adsorption energy, in eV", "methods_and_checks": ["Plane-wave PAW DFT, with one adsorbate in a periodic slab's cell. A learned potential proposed the poses, r²SCAN+rVV10 relaxed the best, and the other functionals took its lowest structure, which they relaxed again on metals and left as it was elsewhere, so another form may be lower in them. Each value is for the lowest structure found in which the adsorbate stays whole, counted from the clean slab and the free adsorbate, and is negative for binding. A member that reacted in every start, or in effect in its lowest structure, is missing. Reactions weren't searched for and no barrier was calculated, so a member with no remark on a lower product may be only metastable too. Members can also differ in their cell, as each one's coverage shows, and unlike surfaces in their slab's thickness and in how fully they're ended. The methods beyond DFT are single points on r²SCAN+rVV10's structures. The RPA takes the whole slab and PBEsol's orbitals, and rSE adds renormalised single excitations. A CCSD(T)-corrected value is RPA+rSE's on the slab, or failing that r²SCAN+rVV10's, plus CCSD(T)'s difference from it on a capped cluster."], "members": [{"member": "SiCl4", "note": "0.5 per nm²; Si bonded to the surface's O at 1.64 Å; the search also met a lower product of a reaction, at -3.27 eV in r²SCAN+rVV10; in r²SCAN+rVV10 its class is unchecked against measurements; in RPA+rSE its class is unchecked against measurements", "RPA+rSE": -1.63, "RPA": -1.41, "r²SCAN+rVV10": -1.72, "rev-vdW-DF2": -1.36, "RPBE-D3": -0.99, "HSE06-D3": -1.93, "ωB97M-V": -1.79}, {"member": "TiCl4", "note": "0.5 per nm²; Ti bonded to the surface's O at 1.78 Å, with 2 Ti–Cl bonds much stretched, with 2 Y–O bonds of the slab opened; in r²SCAN+rVV10 its class is unchecked against measurements; its own record has a doubt; in RPA+rSE its class is unchecked against measurements", "RPA+rSE": -2.88, "RPA": -2.58, "r²SCAN+rVV10": -2.84, "rev-vdW-DF2": -2.26, "RPBE-D3": -1.9, "HSE06-D3": -3.08, "ωB97M-V": -2.96}, {"member": "HfCl4", "note": "0.5 per nm²; Hf bonded to the surface's O at 2.04 Å, with 1 Hf–Cl bond much stretched; in r²SCAN+rVV10 its class is unchecked against measurements; its own record has a doubt; in RPA+rSE its class is unchecked against measurements", "RPA+rSE": -3.25, "RPA": -2.94, "r²SCAN+rVV10": -3.21, "rev-vdW-DF2": -2.62, "RPBE-D3": -2.17, "HSE06-D3": -3.42, "ωB97M-V": -3.37}], "agreement": {"margin": 0.05, "all methods": {"on_each_member's_sign": {"agree": 3, "disagree": 0}, "on_each_pair's_order": {"agree": 3, "disagree": 0}}, "RPA against RPA+rSE": {"on_each_member's_sign": {"agree": 3, "disagree": 0}, "on_each_pair's_order": {"agree": 3, "disagree": 0}, "mean_difference": 0.277, "mean_absolute_difference_as_percent_of_the_mean_size": 10.7, "mean_absolute_difference_in_changes_between_members_as_percent_of_their_mean_size": 5.6}, "r²SCAN+rVV10 against RPA+rSE": {"on_each_member's_sign": {"agree": 3, "disagree": 0}, "on_each_pair's_order": {"agree": 3, "disagree": 0}, "mean_difference": -0.00333, "mean_absolute_difference_as_percent_of_the_mean_size": 2.2, "mean_absolute_difference_in_changes_between_members_as_percent_of_their_mean_size": 8.0}, "rev-vdW-DF2 against RPA+rSE": {"on_each_member's_sign": {"agree": 3, "disagree": 0}, "on_each_pair's_order": {"agree": 3, "disagree": 0}, "mean_difference": 0.507, "mean_absolute_difference_as_percent_of_the_mean_size": 19.6, "mean_absolute_difference_in_changes_between_members_as_percent_of_their_mean_size": 22.2}, "RPBE-D3 against RPA+rSE": {"on_each_member's_sign": {"agree": 3, "disagree": 0}, "on_each_pair's_order": {"agree": 3, "disagree": 0}, "mean_difference": 0.9, "mean_absolute_difference_as_percent_of_the_mean_size": 34.8, "mean_absolute_difference_in_changes_between_members_as_percent_of_their_mean_size": 27.2}, "HSE06-D3 against RPA+rSE": {"on_each_member's_sign": {"agree": 3, "disagree": 0}, "on_each_pair's_order": {"agree": 3, "disagree": 0}, "mean_difference": -0.223, "mean_absolute_difference_as_percent_of_the_mean_size": 8.6, "mean_absolute_difference_in_changes_between_members_as_percent_of_their_mean_size": 8.0}, "ωB97M-V against RPA+rSE": {"on_each_member's_sign": {"agree": 3, "disagree": 0}, "on_each_pair's_order": {"agree": 3, "disagree": 0}, "mean_difference": -0.12, "mean_absolute_difference_as_percent_of_the_mean_size": 4.6, "mean_absolute_difference_in_changes_between_members_as_percent_of_their_mean_size": 4.9}}}]}